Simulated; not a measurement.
{"formula": "Sr5RhCl5", "space_group": "C2/m", "property": "orbital make-up of the electronic states", "method": {"name": "r²SCAN+rVV10, with Löwdin's projections of the states", "program": "our DFT code", "known_error": "In our tests on 61 crystals, our DFT code and VASP agreed within 0.05 eV on a centre and 1 point on a share nine times in ten, but another choice of orbitals often changes a share by 10 to 60% of itself, and typically moves a centre by 0.1 eV, or by 0.3 for an early metal's d and 0.7 for a metal's p."}, "notes": ["Our DFT code projects the states on free atoms' orbitals, made orthogonal by Löwdin's method, and our own script averages over energy, so counts and shares are approximate.", "A shell's centre is the mean energy of the middle 80% of its filled states, over all its element's atoms, and its marks are the means around their 10% and 90% points. Its count includes its share of the bonds, so a formally empty shell has one too.", "Energies are from the valence-band top, and states are counted down to −12 eV, or −17 for Cl 3p. A shell may have gaps between its marks, so its centre is a mean and needn't be a level. Weight in a distant band can pull a mark far out, and the centre too.", "The shares of the highest filled and the lowest empty state are means over any states that are degenerate with them. Those within 0.3 eV can differ, since a flatter band nearby can outweigh that state.", "The rest of the states lies in shells that aren't named, such as most elements' outer s, or in no orbital, as between the atoms. Most metals' empty p shells aren't projected on, so their neighbours' counts and shares take in part of that weight.", "The empty d shell of Sr is projected on for the shares, and not for the counts.", "The d shell of Sr is wide enough to take in part of the neighbours' states, so its weight in the filled states can be too high.", "The remaining notes are on the crystal's structure and ground state.", "r²SCAN+rVV10 can choose the wrong magnetic order, or give one to a crystal that really has none."], "caution": "The crystal's structure or ground state is in some doubt; see the notes after the results.", "structure": {"cell": {"a": 14.199, "b": 5.921, "c": 8.708, "beta": 105.9}, "sites": [["Sr", "2a", 0, 0, 0], ["Sr", "4i", 0.3502, 0, 0.6856], ["Sr", "4i", 0.3609, 0, 0.1658], ["Rh", "2b", 0, 0.5, 0], ["Cl", "2d", 0, 0.5, 0.5], ["Cl", "4i", 0.1912, 0, 0.8586], ["Cl", "4i", 0.2107, 0, 0.3546]], "relaxed_in": "r²SCAN+rVV10", "starting_structure": "a guess, made by putting other elements into a known structure and scaling its cell"}, "values": {"filled_shells": {"Rh 4d": {"electrons_per_atom": 9.1, "centre_eV": -2.1, "lower_mark_eV": -2.3, "upper_mark_eV": -1.8}, "Cl 3p": {"electrons_per_atom": 5.8, "centre_eV": -6.5, "lower_mark_eV": -7.1, "upper_mark_eV": -6.0}}, "shares_within_0.3_eV_of_the_valence_band_top_percent": {"Sr 4d": 59, "Cl 3p": 5, "Rh 4d": 2, "the rest": 35}, "shares_within_0.3_eV_of_the_conduction_band_bottom_percent": {"Sr 4d": 59, "Cl 3p": 4, "Rh 4d": 1, "the rest": 35}, "shares_of_the_highest_filled_state_percent": {"Sr 4d": 60, "Cl 3p": 7, "Rh 4d": 2, "the rest": 31}, "shares_of_the_lowest_empty_state_percent": {"Sr 4d": 61, "Cl 3p": 3, "the rest": 36}}, "ground_state": {"method": "r²SCAN+rVV10", "program": "our DFT code", "energy_above_hull_meV_per_atom": 82, "magnetic_order": "antiferromagnetic"}, "notes_on_the_results": {"notes": ["The remaining notes are on the crystal's structure and ground state.", "In r²SCAN+rVV10, a gap as narrow as this crystal's is often half the real one, or less."]}, "run_times": {"this_property": ["Our DFT code, r²SCAN+rVV10 single point with density of states, 4 runs (22 atoms, 48 k-points, 280-point k-mesh for the density of states, spin-polarised): 4.2 to 7.0 min each on 16 vCPUs (Intel Xeon), summing to 22 min.", "Of these, the runs added for the analysis of the shells (methods run: r²SCAN+rVV10) used 2.7 vCPU-hours.", "Of these, the runs added for the analysis of the band edges (methods run: r²SCAN+rVV10) used 3.3 vCPU-hours.", "A calculation may also rest on runs that weren't added for it."]}}